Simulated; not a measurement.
{"reaction": "IrCl3 + N2H4 → Ir(NH2)2Cl3", "what": "Oxidative addition in the gas: the metal inserts into the N–NH2 bond of N2H4.", "about": "One reaction of two uncharged molecules in the gas. The first is a precursor for atomic layer or chemical vapour deposition, a fragment of one or the product of its earlier exchanges, and the other a co-reactant, etchant, by-product or radical that it may meet. Such reactions run where doses overlap, and are only analogues of those on a surface. The reaction was listed by rule, so the same pair may react faster in another way, and its molecules may never have been made. Each is taken as a monomer, though some, such as BH3 and many of Al's, dimerise. Formulas show which atoms are joined, and no multiple bonds.", "method": {"program": "PySCF 2.15.1, in Gaussian basis sets with density fitting. Elements beyond Kr have scalar-relativistic core potentials, and lighter ones no relativity.", "search": "The learned potential OrbMol-v2 searched each molecule's shapes, conformers and spins. It sought the path from random guesses with the bonds half made, and by drawing the free molecules together, and followed each saddle down on both sides. Isomers of one complex are taken to interconvert freely.", "structures": "The lowest few forms of each molecule and the lowest path's saddles were relaxed in ωB97X-D3(BJ), in def2-TZVP with def2-SVP on C and H. So were that path's intermediates, and the reactants' complex and the deepest one where the potential binds them by over 34 kJ/mol, in one whole spin. That functional also gave the harmonic vibrations (by finite differences), the dipoles, the Mayer bond orders and the Hirshfeld charges, whose free atoms are spherical, spin-restricted Hartree–Fock ones.", "energies": "Single points on those structures in def2-TZVPD, with no counterpoise correction. ωB97M-V is the main method, and each molecule has the spin that is lowest in it. Open shells are unrestricted, and so is a singlet saddle, pair's complex or molecule with a partly filled d shell, where ωB97X-D3(BJ) finds that lower. Those states were tested for stability only in that functional, from which the others start. The d⁰ molecules of Cr, Ru and Os were tested too, unless a doubt says otherwise, but are taken as open shells only where all four functionals prefer that by 8 kJ/mol or more, since exact exchange favours it. Other singlet molecules are restricted and untested. r²SCAN has no exact exchange, and usually puts barriers too low. Spin–orbit coupling is left out, but for the levels of free O, OH and halogen atoms, which are from separate first-order PBE0 runs in our DFT code.", "CCSD(T)": "On restricted Hartree–Fock orbitals with a frozen core, in def2-TZVPP, plus MP2's change on going to def2-QZVPP. It isn't extrapolated to a complete basis. Transition metals' outer s and p shells, and the d shells of Ga to Br and In to I, are correlated in these valence bases with no counterpoise correction, which overbinds their saddles and complexes (by up to 26 kJ/mol, or 39%, in a few tests in MP2).", "thermal_terms": "Ideal gases at 1 bar, of rigid rotors with unscaled harmonic vibrations, each in one conformer. The entropy of modes under about 100 cm⁻¹ is damped by Grimme's formula. All the methods share these terms.", "rates": "Transition-state theory from the free reactants over each saddle, with Eckart's tunnelling. That is in series with their meeting, as hard spheres 5 Å across, and with the products' parting, by detailed balance with such a meeting (or for a single product, with its falling apart at kT/h). They're forward rates, in the limit of high pressure, with any complex in a steady state. An error of 10 kJ/mol changes one eightfold at 300 °C. The shared entropies' error can be tenfold too, and isn't in the spread."}, "known_errors": ["Against measurements on small molecules, ωB97M-V missed three of our five marks. Its reaction enthalpies are off by 7 kJ/mol on average (8%) in 27 cases with no transition metal, which passed, and by 20 (24%) in 14 with one, which missed. Its 16 rates of abstraction are off threefold on average, which passed. Its 12 other rates are off twentyfold, and their changes between like cases by 106%, which missed. The worst are its only two of transition metals: Ti(NMe2)4 with NH3 is ten million times too slow, for no known reason, and Fe(CO)4 with H2, which changes spin, 20,000 times too fast. Its 20 activation energies are off by 7 kJ/mol (42%), which missed. In that order CCSD(T), which lacks that Ti case, is off by 6%, 16%, elevenfold, eightfold and 21%. Four more cases have no calculated rate. Nearly all the rates are of silanes and germanes, and none is of Mo, W, Ru, Rh or Ir, nor of an exchange between centres, a silylation, an addition to an oxo or a transfer of O.", "In 47 random cases with a rate, most of them small, a separate search from other random starts gave one over ten times higher in 1 (2%), by 300,000 times, and over ten times lower in 2.", "DFT refines only the potential's lowest saddle for a stage, unless that fails. "], "molecules": {"IrCl3": {"spin": "triplet", "other_spins_over_it_kJ_mol": {"singlet": {"ωB97M-V": 14.1, "PW6B95-D3(BJ)": 18.3, "PBE0-D3(BJ)": 24.4, "r²SCAN-D4": 32.8}}, "charges_e": ["Ir +0.28"], "dipole_D": 1.08, "symmetry_number": 2}, "N2H4": {"spin": "singlet", "reacting_bonds": ["N–N 1.42 Å, order 1.08"], "charges_e": ["N -0.23"], "dipole_D": 2.04, "symmetry_number": 2}, "Ir(NH2)2Cl3": {"spin": "singlet", "reacting_bonds": ["Ir–N 1.82 Å, order 1.33", "Ir–N 1.81 Å, order 1.33"], "charges_e": ["Ir +0.44"], "dipole_D": 3.81, "symmetry_number": 2}}, "the_parted_bond_in_the_product": "N–N 3.13 Å, order 0.16", "reaction_enthalpy_at_298_K_kJ_mol": {"ωB97M-V": -271.7, "PW6B95-D3(BJ)": -271.8, "PBE0-D3(BJ)": -279.8, "r²SCAN-D4": -306.7, "CCSD(T)": -306.8, "range": "35.1 kJ/mol, 12% of their mean size", "signs": "agree"}, "of_which_zero_point_kJ_mol": 5.0, "reaction_entropy_at_298_K_J_mol_K": -201.2, "ωB97M-V_reaction_free_energy_at_1_bar_kJ_mol": {"100 °C": -196.9, "200 °C": -177.6, "300 °C": -158.7, "400 °C": -140.2}, "paths": [{"whole_spin": "singlet", "tries": 192, "path": "The lowest found, which DFT didn't confirm whole, so it has no rate. A lower one may exist.", "stages": [{"no_saddle_in_DFT": "On the potential the free reactants can fall together into an intermediate with both the old and the new bonds with no barrier. ωB97X-D3(BJ) single points at 20 places on that approach, from +17 to -222 kJ/mol over those molecules in their lowest spins, rise by 22 kJ/mol, so there may be a barrier of up to about that, but a search from their top found no saddle of this reaction."}, {"saddle_between": "the reactants' complex and an intermediate with both the old and the new bonds, by descents in DFT", "imaginary_mode_cm-1": "60i", "enthalpy_over_the_free_reactants_at_298_K_kJ_mol": {"ωB97M-V": -156.5, "PW6B95-D3(BJ)": -135.1, "PBE0-D3(BJ)": -138.7, "r²SCAN-D4": -123.3, "CCSD(T)": -141.7, "range": "33.2 kJ/mol, 24% of their mean size", "signs": "agree"}, "of_which_zero_point_kJ_mol": 10.9, "entropy_at_298_K_J_mol_K": -188.0, "parting": ["N–N 1.42 Å, order 1.10"], "forming": ["Ir–N 1.95 Å, order 0.82", "Ir–N 2.66 Å, order 0.08"], "charge_on_the_first_reactants_atoms_e": -0.46, "structure_Å": "Ir 0.00 0.00 0.00; Cl 0.47 0.37 -2.14; Cl -2.22 0.56 -0.21; Cl 2.17 -0.64 0.53; N -0.54 -1.88 0.07; H 0.05 -2.47 -0.53; H -1.52 -1.92 -0.22; N -0.44 -2.18 1.45; H -0.98 -3.01 1.68; H 0.54 -2.28 1.68"}]}, {"whole_spin": "triplet", "tries": 192, "path": "The lowest found. A lower one may exist.", "stages": [{"saddle_between": "the reactants' complex and the product, by descents in DFT", "imaginary_mode_cm-1": "768i", "enthalpy_over_the_free_reactants_at_298_K_kJ_mol": {"ωB97M-V": -35.8, "PW6B95-D3(BJ)": -38.6, "PBE0-D3(BJ)": -44.5, "r²SCAN-D4": -69.3, "CCSD(T)": -46.8, "range": "33.5 kJ/mol, 71% of their mean size", "signs": "agree"}, "of_which_zero_point_kJ_mol": -2.2, "entropy_at_298_K_J_mol_K": -184.8, "parting": ["N–N 1.86 Å, order 0.59"], "forming": ["Ir–N 2.02 Å, order 0.71", "Ir–N 2.01 Å, order 0.72"], "charge_on_the_first_reactants_atoms_e": -0.31, "spin_on_them": 1.35, "structure_Å": "Ir 0.00 0.00 0.00; Cl 0.37 0.19 2.22; Cl 2.15 0.46 -0.45; Cl -0.46 -0.23 -2.20; N -1.53 -1.25 0.41; H -2.08 -1.66 -0.33; H -1.76 -1.50 1.36; N -1.91 0.56 0.31; H -2.56 0.63 -0.46; H -2.24 0.79 1.23"}], "lowest_complexes_found": [{"what": "the reactants' complex", "enthalpy_over_the_free_reactants_at_298_K_kJ_mol": {"ωB97M-V": -187.7, "PW6B95-D3(BJ)": -173.5, "PBE0-D3(BJ)": -182.3, "r²SCAN-D4": -183.9, "range": "14.2 kJ/mol, 8% of their mean size", "signs": "agree"}, "entropy_at_298_K_J_mol_K": -167.2, "parting": ["N–N 1.45 Å, order 1.05"], "forming": ["Ir–N 2.07 Å, order 0.59", "Ir–N 2.94 Å, order 0.09"], "charge_on_the_first_reactants_atoms_e": -0.35, "spin_on_them": 1.94}]}], "rates": {"whole_spin": "triplet", "°C": [100, 200, 300, 400], "log10_rate_constant_cm3_per_molecule_and_s": {"ωB97M-V": [-11.1, -11.9, -12.4, -12.6], "PW6B95-D3(BJ)": [-10.7, -11.6, -12.1, -12.4], "PBE0-D3(BJ)": [-10.0, -10.9, -11.6, -12.0], "r²SCAN-D4": [-9.4, -9.4, -9.6, -10.1], "CCSD(T)": [-9.8, -10.7, -11.4, -11.8], "range": [1.7, 2.5, 2.8, 2.5]}, "ωB97M-V_log10_chance_per_collision": [-1.7, -2.5, -3.1, -3.4], "ωB97M-V_limited_at_300_°C_by": "a saddle", "ωB97M-V_tunnelling_factor_at_the_highest_saddle": [1.0, 1.0, 1.0, 1.0]}, "doubts": ["A single product has to lose its energy in collisions, so at a reactor's low pressure the rate can be far lower, or the product may fall apart in another way.", "An open 5d shell has strong spin–orbit coupling, which is left out, and can move these energies by tens of kJ/mol.", "Some of these results are doubtful; see the notes after them."], "notes_on_the_results": {"doubts": ["In DFT the singlet path stops at an intermediate, and the rest of the way wasn't followed, so a higher saddle may have been missed.", "The rate is the triplet path's, which the products in their lowest spins can reach only by a change of spin. That crossing wasn't calculated, and can make it far slower, unless they can first form in that spin at little cost.", "Its highest saddle lies below the free reactants in electronic energy, where transition-state theory overstates the rate. No barrier was sought on the way into the complex before it."]}, "run_times": ["search over shapes, conformers and spins, with the learned potential OrbMol-v2, 3 runs (4 to 10 atoms): 16 to 41 s each on 4 vCPUs (AMD EPYC, Intel Xeon).", "ωB97X-D3(BJ) relaxations and vibrations, and single points in four functionals, in PySCF (4 atoms): 2,136 s on 16 vCPUs (AMD EPYC).", "ωB97X-D3(BJ) relaxations and vibrations, and single points in four functionals, in PySCF (6 atoms): 35 s on 4 vCPUs (AMD EPYC).", "ωB97X-D3(BJ) relaxations and vibrations, and single points in four functionals, in PySCF (10 atoms): 1,069 s on 8 vCPUs (AMD EPYC).", "search for a reaction's path, with the learned potential OrbMol-v2, 4 runs (10 atoms): 167 to 362 s each on 16 vCPUs (AMD EPYC, Intel Xeon).", "ωB97X-D3(BJ) single points along a path, and a saddle search from its top, in PySCF (10 atoms): 5,597 s on 8 vCPUs (AMD EPYC).", "ωB97X-D3(BJ) saddle search and vibrations, and single points in four functionals, in PySCF, 2 runs (10 atoms): 2,964 to 4,144 s each on 8 vCPUs (AMD EPYC, Intel Xeon).", "CCSD(T) in a triple-zeta basis, and MP2 in that and a quadruple-zeta one, in PySCF, 2 runs (10 atoms): 1,388 to 1,596 s each on 16 vCPUs (AMD EPYC).", "ωB97X-D3(BJ) relaxation of a complex, its vibrations, and single points in four functionals, in PySCF (10 atoms): 1,872 s on 8 vCPUs (AMD EPYC).", "CCSD(T) in a triple-zeta basis, and MP2 in that and a quadruple-zeta one, in PySCF (10 atoms): 5,088 s on 32 vCPUs (AMD EPYC).", "CCSD(T) in a triple-zeta basis, and MP2 in that and a quadruple-zeta one, in PySCF (4 atoms): 628 s on 8 vCPUs (AMD EPYC).", "CCSD(T) in a triple-zeta basis, and MP2 in that and a quadruple-zeta one, in PySCF (6 atoms): 22 s on 4 vCPUs (AMD EPYC)."]}